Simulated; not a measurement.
{"series": "Wet etching by HO₂⁻, as an oxidant, with 3 further water molecules: Si–SiH₃, with F or SiH₃ on the centre", "what_changes": "the number of SiH₃ groups on the centre", "about": "These values are gathered from the members' own records, and the series may have further members that aren't given here. A pair of members is compared in the methods that have both. The methods disagree on it if two put it in opposite orders, each by more than any stated margin, and it's otherwise too close to tell if one is within that margin. Signs are counted likewise. A percentage is null where the mean size is within the margin. Agreement between methods doesn't show that they're right.", "quantities": [{"quantity": "the free-energy barrier at 25 °C, in kJ/mol, as the largest rise from the separate reactants, their complex or an intermediate", "methods_and_checks": ["Each cluster is a free molecule, whose name gives the bond that breaks after a dash, or as atoms 1 and 2 of its SMILES, and one step's rate isn't a film's etch rate. The functionals' values are def2-TZVPD single points by PySCF 2.15.1, in SMD water unless another continuum is named, on B3LYP-D4's structures, which a learned potential proposed, and with B3LYP-D4's vibrations. Any CCSD(T) is Psi4 1.11's DLPNO, with MP2's correction to the basis limit and ωB97M-V's solvation. The separate reactants are the cluster alone, and the etchant with its waters, each at 1 mol/L but for water, which is pure. Every method's barrier is along the path whose top is the lowest found by ωB97M-V, though it may start from a minimum beside that path, and every method's highest free energy is on that same path, which needn't be the lowest by the other methods. These calculations missed their check against measurements. ωB97M-V's barriers are 13 kJ/mol (17%) off on average for molecules in water, and order 49 of 53 clearly different pairs rightly, but its differences are about as far off as the measured ones are large. Against films' etch rates it's 27 kJ/mol (30%) off for Si, Ge and their compounds, and 44 (54%) too low for metals' oxides. It orders only 24 of 35 clear pairs of films rightly, and wrongly makes nitride faster than silica in dilute HF, and Ge slower than Si in H₂O₂.", "In our oxidations by peroxides, ωB97M-V is on average 14 kJ/mol (about 12% of the barrier) above CCSD(T) at 100 highest saddles whose O–O is over 1.7 Å, by up to 49, but on average level with it at 292 shorter ones. So a barrier with a long O–O is probably too high, and its choice between two mechanisms with unlike O–O lengths is unreliable.", "The products' complex is the lowest oxidised form that was found, which may lie further steps beyond the last saddle."], "members": [{"member": "SiF₃–SiH₃", "note": "Oxidation in several steps.", "ωB97M-V": 66.2, "PBE0-D3(BJ)": 62.5, "r²SCAN-D4": 48.1, "LC-ωPBE-D3(BJ)": 70.8, "CCSD(T)": 77.2, "ωB97M-V in C-PCM": 70.3}, {"member": "Si(SiH₃)F₂–SiH₃", "note": "Oxidation in several steps. Its record lists a doubt.", "ωB97M-V": 31.6, "PBE0-D3(BJ)": 40.7, "r²SCAN-D4": 32.9, "LC-ωPBE-D3(BJ)": 44.4, "CCSD(T)": 41.0, "ωB97M-V in C-PCM": 31.9}, {"member": "Si(SiH₃)₂F–SiH₃", "note": "Oxidation in several steps. Its record lists a doubt.", "ωB97M-V": 33.0, "PBE0-D3(BJ)": 42.2, "r²SCAN-D4": 35.3, "LC-ωPBE-D3(BJ)": 43.5, "CCSD(T)": 44.7, "ωB97M-V in C-PCM": 38.0}, {"member": "Si(SiH₃)₃–SiH₃", "note": "Oxidation in several steps. Its record lists a doubt.", "ωB97M-V": 50.7, "PBE0-D3(BJ)": 60.2, "LC-ωPBE-D3(BJ)": 86.1, "ωB97M-V in C-PCM": 44.5}]}, {"quantity": "the path's highest free energy above the separate reactants at 25 °C, in kJ/mol", "methods_and_checks": ["Each cluster is a free molecule, whose name gives the bond that breaks after a dash, or as atoms 1 and 2 of its SMILES, and one step's rate isn't a film's etch rate. The functionals' values are def2-TZVPD single points by PySCF 2.15.1, in SMD water unless another continuum is named, on B3LYP-D4's structures, which a learned potential proposed, and with B3LYP-D4's vibrations. Any CCSD(T) is Psi4 1.11's DLPNO, with MP2's correction to the basis limit and ωB97M-V's solvation. The separate reactants are the cluster alone, and the etchant with its waters, each at 1 mol/L but for water, which is pure. Every method's barrier is along the path whose top is the lowest found by ωB97M-V, though it may start from a minimum beside that path, and every method's highest free energy is on that same path, which needn't be the lowest by the other methods. These calculations missed their check against measurements. ωB97M-V's barriers are 13 kJ/mol (17%) off on average for molecules in water, and order 49 of 53 clearly different pairs rightly, but its differences are about as far off as the measured ones are large. Against films' etch rates it's 27 kJ/mol (30%) off for Si, Ge and their compounds, and 44 (54%) too low for metals' oxides. It orders only 24 of 35 clear pairs of films rightly, and wrongly makes nitride faster than silica in dilute HF, and Ge slower than Si in H₂O₂.", "In our oxidations by peroxides, ωB97M-V is on average 14 kJ/mol (about 12% of the barrier) above CCSD(T) at 100 highest saddles whose O–O is over 1.7 Å, by up to 49, but on average level with it at 292 shorter ones. So a barrier with a long O–O is probably too high, and its choice between two mechanisms with unlike O–O lengths is unreliable.", "The products' complex is the lowest oxidised form that was found, which may lie further steps beyond the last saddle."], "members": [{"member": "SiF₃–SiH₃", "ωB97M-V": 43.5, "PBE0-D3(BJ)": 50.0, "r²SCAN-D4": 40.8, "LC-ωPBE-D3(BJ)": 50.6, "CCSD(T)": 55.3, "ωB97M-V in C-PCM": 45.1}, {"member": "Si(SiH₃)F₂–SiH₃", "ωB97M-V": 31.6, "PBE0-D3(BJ)": 40.7, "r²SCAN-D4": 32.9, "LC-ωPBE-D3(BJ)": 38.9, "CCSD(T)": 41.0, "ωB97M-V in C-PCM": 31.5}, {"member": "Si(SiH₃)₂F–SiH₃", "ωB97M-V": 33.0, "PBE0-D3(BJ)": 42.2, "r²SCAN-D4": 35.3, "LC-ωPBE-D3(BJ)": 41.6, "CCSD(T)": 44.7, "ωB97M-V in C-PCM": 33.2}, {"member": "Si(SiH₃)₃–SiH₃", "ωB97M-V": 50.7, "PBE0-D3(BJ)": 60.2, "LC-ωPBE-D3(BJ)": 86.1, "ωB97M-V in C-PCM": 44.5}]}]}